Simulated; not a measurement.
{"series": "A film of polar (Pca2₁) HfO₂ (001), 8 cation planes thick, at the polar bulk's lattice, between Co-ended CoSi₂(001) electrodes, polarised upwards, with one O moved from the film's outermost layer into the electrode", "what_changes": "the defect's depth, from the bottom", "about": "These values are gathered from the members' own records, and the series may have further members that aren't given here. A pair of members is compared in the methods that have both. The methods disagree on it if two put it in opposite orders, each by more than any stated margin, and it's otherwise too close to tell if one is within that margin. Signs are counted likewise. A percentage is null where the mean size is within the margin. Agreement between methods doesn't show that they're right.", "quantities": [{"quantity": "the energy to make the defect, in eV", "methods_and_checks": ["Each is a shorted, periodic stack at 0 K, relaxed in r²SCAN+rVV10 in VASP from one domain, with interfaces that the learned potential PET-MAD proposed. The other methods are single points on that structure. The electrodes are strained onto the film, by amounts and in cells that can differ between members. An alloy is one ordered arrangement. A stack with an electrode of pure Fe, Co or Ni has collinear spin, and any other has no spin, even if it's magnetic. A defect can trade electrons with the electrodes, and a charged one is then a sheet of charge, which can cost more than a dilute one would. Against measurements of which electrode takes more oxygen from Hf₀.₅Zr₀.₅O₂, three of four pairs are in the right order, which just misses our mark. TiN rightly comes before RuO₂, Mo and Pt, but W wrongly comes after Pt, by 0.3 eV (9%). Faces of nearly the same energy can have very different barriers, and the search can miss a lower one. Between HfO₂, Hf₀.₅Zr₀.₅O₂ and ZrO₂ on one electrode, beyond the usual shift between those films, 30% of the barriers differed by over 0.25 eV (14% of their mean), and the worst by 2.5 eV, which can reverse the change on switching. So such a difference may come from the face that was found, and not from the film or electrode."], "members": [{"member": "at the bottom face", "note": "There is one in 52 Å², and the emptied site is -1.3 Å above the bottom cation plane and the atom is -3.3 Å above the bottom cation plane. It has doubts on a distorted electrode.", "r²SCAN+rVV10": 2.94, "PBEsol": 2.68, "LDA": 2.54, "RPBE": 3.1}, {"member": "at the top face", "note": "There is one in 52 Å², and the emptied site is 17.4 Å above the bottom cation plane and the atom is 21.8 Å above the bottom cation plane. It has doubts on a distorted electrode.", "r²SCAN+rVV10": 3.48, "PBEsol": 3.2, "LDA": 3.24, "RPBE": 3.14}], "agreement": {"margin": 0.05, "all methods": {"on_each_member's_sign": {"agree": 2, "disagree": 0}, "on_each_pair's_order": {"agree": 0, "disagree": 0, "too_close_to_tell": 1}}, "PBEsol against r²SCAN+rVV10": {"on_each_member's_sign": {"agree": 2, "disagree": 0}, "on_each_pair's_order": {"agree": 1, "disagree": 0}, "mean_difference": -0.27, "mean_absolute_difference_as_percent_of_the_mean_size": 8.4, "mean_absolute_difference_in_changes_between_members_as_percent_of_their_mean_size": 3.7}, "LDA against r²SCAN+rVV10": {"on_each_member's_sign": {"agree": 2, "disagree": 0}, "on_each_pair's_order": {"agree": 1, "disagree": 0}, "mean_difference": -0.32, "mean_absolute_difference_as_percent_of_the_mean_size": 10.0, "mean_absolute_difference_in_changes_between_members_as_percent_of_their_mean_size": 29.6}, "RPBE against r²SCAN+rVV10": {"on_each_member's_sign": {"agree": 2, "disagree": 0}, "on_each_pair's_order": {"agree": 0, "disagree": 0, "too_close_to_tell": 1}, "mean_difference": -0.09, "mean_absolute_difference_as_percent_of_the_mean_size": 7.8, "mean_absolute_difference_in_changes_between_members_as_percent_of_their_mean_size": 92.6}}}]}